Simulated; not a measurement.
{"formula": "Sr3Al4O9", "space_group": "P-1", "property": "infrared spectrum", "method": {"name": "r²SCAN, from the harmonic vibrations at Γ and the Born charges", "program": "dft", "known_error": "In our tests of r²SCAN on 200 measured infrared and Raman lines of 41 crystals, half of the frequencies were within 1.6% and nine in ten within 7%, soft ones worst, but no intensity was compared with a measurement."}, "notes": ["By symmetry, the optical modes are 48Ag, seen in Raman spectra alone; and 45Au, seen in infrared spectra alone.", "Only a few kinds of bond are examined in naming a mode's motion, so it may also stretch others.", "The lines are at their harmonic, transverse frequencies. Stability away from Γ wasn't calculated. Intensities are areas, averaged over directions and for a mole of the formula as it's written. A relative one has the largest as 100, and is null where symmetry forbids the line. Only the main shares of the kinetic energy are given.", "The remaining notes are on the crystal's structure and ground state.", "The gap in r²SCAN is typically 20 to 30% too narrow, by our tests."], "caution": "Some of these results are doubtful; see the notes after them.", "structure": {"cell": {"a": 6.631, "b": 7.902, "c": 9.542, "alpha": 84.87, "beta": 73.1, "gamma": 73.84}, "sites": [["Sr", "2i", 0.0526, 0.0564, 0.1901], ["Sr", "2i", 0.1812, 0.5686, 0.1693], ["Sr", "2i", 0.3081, 0.2129, 0.4568], ["Al", "2i", 0.2556, 0.7386, 0.4395], ["Al", "2i", 0.3306, 0.5546, 0.7354], ["Al", "2i", 0.3986, 0.1757, 0.8008], ["Al", "2i", 0.4335, 0.8121, 0.9189], ["O", "2i", 0.0265, 0.8097, 0.3748], ["O", "2i", 0.2056, 0.7211, 0.6301], ["O", "2i", 0.2137, 0.3771, 0.7786], ["O", "2i", 0.2586, 0.0194, 0.8881], ["O", "2i", 0.297, 0.6557, 0.901], ["O", "2i", 0.3024, 0.2384, 0.1959], ["O", "2i", 0.3904, 0.5237, 0.3621], ["O", "2i", 0.4152, 0.8036, 0.1064], ["O", "2i", 0.4347, 0.8818, 0.3816]], "relaxed_in": "r²SCAN", "starting_structure": "a guess, made by putting other elements into another crystal's structure, and relaxing or resizing it with learned potentials"}, "values": {"infrared_active_lines": 45, "strongest_line_cm-1": 772, "its_intensity_km_per_mol": 1016, "total_intensity_km_per_mol": 9195, "highest_polar_longitudinal_frequency_cm-1": 909, "lines": [{"frequency_cm-1": 70, "symmetry": "Ag", "relative_intensity": null, "raman_active": true, "kinetic_energy": "Sr 63%, O 27%"}, {"frequency_cm-1": 84, "symmetry": "Ag", "relative_intensity": null, "raman_active": true, "kinetic_energy": "Sr 75%, O 18%"}, {"frequency_cm-1": 87, "symmetry": "Ag", "relative_intensity": null, "raman_active": true, "kinetic_energy": "Sr 85%"}, {"frequency_cm-1": 87, "symmetry": "Au", "relative_intensity": 3, "raman_active": false, "kinetic_energy": "Sr 68%, O 28%"}, {"frequency_cm-1": 97, "symmetry": "Ag", "relative_intensity": null, "raman_active": true, "kinetic_energy": "Sr 53%, O 34%"}, {"frequency_cm-1": 98, "symmetry": "Au", "relative_intensity": 4, "raman_active": false, "kinetic_energy": "Sr 80%, O 15%"}, {"frequency_cm-1": 105, "symmetry": "Au", "relative_intensity": 4, "raman_active": false, "kinetic_energy": "Sr 53%, O 35%"}, {"frequency_cm-1": 114, "symmetry": "Ag", "relative_intensity": null, "raman_active": true, "kinetic_energy": "Sr 84%"}, {"frequency_cm-1": 115, "symmetry": "Au", "relative_intensity": 8, "raman_active": false, "kinetic_energy": "Sr 70%, O 20%"}, {"frequency_cm-1": 118, "symmetry": "Ag", "relative_intensity": null, "raman_active": true, "kinetic_energy": "Sr 49%, O 39%"}, {"frequency_cm-1": 126, "symmetry": "Ag", "relative_intensity": null, "raman_active": true, "kinetic_energy": "Sr 80%"}, {"frequency_cm-1": 127, "symmetry": "Au", "relative_intensity": 5, "raman_active": false, "kinetic_energy": "Sr 69%, O 24%"}, {"frequency_cm-1": 137, "symmetry": "Ag", "relative_intensity": null, "raman_active": true, "kinetic_energy": "Sr 72%, O 20%"}, {"frequency_cm-1": 141, "symmetry": "Au", "relative_intensity": 5, "raman_active": false, "kinetic_energy": "Sr 78%"}, {"frequency_cm-1": 143, "symmetry": "Au", "relative_intensity": 9, "raman_active": false, "kinetic_energy": "Sr 60%, O 29%"}, {"frequency_cm-1": 144, "symmetry": "Ag", "relative_intensity": null, "raman_active": true, "kinetic_energy": "Sr 67%, O 24%"}, {"frequency_cm-1": 148, "symmetry": "Ag", "relative_intensity": null, "raman_active": true, "kinetic_energy": "Sr 66%, O 24%"}, {"frequency_cm-1": 153, "symmetry": "Ag", "relative_intensity": null, "raman_active": true, "kinetic_energy": "Sr 65%, O 22%"}, {"frequency_cm-1": 157, "symmetry": "Au", "relative_intensity": 14, "raman_active": false, "kinetic_energy": "Sr 62%, O 31%"}, {"frequency_cm-1": 168, "symmetry": "Au", "relative_intensity": 6, "raman_active": false, "kinetic_energy": "Sr 63%, O 20%, Al 17%"}, {"frequency_cm-1": 169, "symmetry": "Ag", "relative_intensity": null, "raman_active": true, "kinetic_energy": "O 61%, Al 24%, Sr 16%"}, {"frequency_cm-1": 191, "symmetry": "Au", "relative_intensity": 11, "raman_active": false, "kinetic_energy": "O 56%, Sr 26%, Al 18%"}, {"frequency_cm-1": 194, "symmetry": "Ag", "relative_intensity": null, "raman_active": true, "kinetic_energy": "O 54%, Al 26%, Sr 20%"}, {"frequency_cm-1": 203, "symmetry": "Au", "relative_intensity": 3, "raman_active": false, "kinetic_energy": "O 56%, Sr 27%, Al 17%"}, {"frequency_cm-1": 207, "symmetry": "Ag", "relative_intensity": null, "raman_active": true, "kinetic_energy": "O 69%, Al 19%"}, {"frequency_cm-1": 220, "symmetry": "Au", "relative_intensity": 17, "raman_active": false, "kinetic_energy": "O 61%, Al 21%, Sr 18%"}, {"frequency_cm-1": 223, "symmetry": "Ag", "relative_intensity": null, "raman_active": true, "kinetic_energy": "O 50%, Al 38%"}, {"frequency_cm-1": 226, "symmetry": "Au", "relative_intensity": 18, "raman_active": false, "kinetic_energy": "O 67%, Al 16%, Sr 16%"}, {"frequency_cm-1": 233, "symmetry": "Ag", "relative_intensity": null, "raman_active": true, "kinetic_energy": "O 60%, Al 29%"}, {"frequency_cm-1": 239, "symmetry": "Ag", "relative_intensity": null, "raman_active": true, "kinetic_energy": "O 55%, Al 34%"}, {"frequency_cm-1": 241, "symmetry": "Au", "relative_intensity": 6, "raman_active": false, "kinetic_energy": "O 73%, Al 15%"}, {"frequency_cm-1": 247, "symmetry": "Ag", "relative_intensity": null, "raman_active": true, "kinetic_energy": "O 70%, Al 22%"}, {"frequency_cm-1": 255, "symmetry": "Ag", "relative_intensity": null, "raman_active": true, "kinetic_energy": "O 66%, Al 26%"}, {"frequency_cm-1": 257, "symmetry": "Au", "relative_intensity": 16, "raman_active": false, "kinetic_energy": "O 73%, Al 18%"}, {"frequency_cm-1": 264, "symmetry": "Ag", "relative_intensity": null, "raman_active": true, "kinetic_energy": "O 70%, Al 22%"}, {"frequency_cm-1": 268, "symmetry": "Au", "relative_intensity": 1, "raman_active": false, "kinetic_energy": "O 70%, Al 25%"}, {"frequency_cm-1": 284, "symmetry": "Ag", "relative_intensity": null, "raman_active": true, "kinetic_energy": "O 71%, Al 21%"}, {"frequency_cm-1": 291, "symmetry": "Au", "relative_intensity": 3, "raman_active": false, "kinetic_energy": "O 74%, Al 21%"}, {"frequency_cm-1": 298, "symmetry": "Au", "relative_intensity": 3, "raman_active": false, "kinetic_energy": "O 74%, Al 25%"}, {"frequency_cm-1": 312, "symmetry": "Ag", "relative_intensity": null, "raman_active": true, "kinetic_energy": "O 68%, Al 28%"}, {"frequency_cm-1": 312, "symmetry": "Au", "relative_intensity": 3, "raman_active": false, "kinetic_energy": "O 64%, Al 30%"}, {"frequency_cm-1": 324, "symmetry": "Ag", "relative_intensity": null, "raman_active": true, "kinetic_energy": "O 78%, Al 20%"}, {"frequency_cm-1": 330, "symmetry": "Au", "relative_intensity": 13, "raman_active": false, "kinetic_energy": "O 59%, Al 38%"}, {"frequency_cm-1": 333, "symmetry": "Ag", "relative_intensity": null, "raman_active": true, "kinetic_energy": "O 63%, Al 30%"}, {"frequency_cm-1": 336, "symmetry": "Ag", "relative_intensity": null, "raman_active": true, "kinetic_energy": "O 83%, Al 16%"}, {"frequency_cm-1": 338, "symmetry": "Au", "relative_intensity": 10, "raman_active": false, "kinetic_energy": "O 82%"}, {"frequency_cm-1": 353, "symmetry": "Au", "relative_intensity": 13, "raman_active": false, "kinetic_energy": "O 74%, Al 26%"}, {"frequency_cm-1": 362, "symmetry": "Ag", "relative_intensity": null, "raman_active": true, "kinetic_energy": "O 73%, Al 24%"}, {"frequency_cm-1": 367, "symmetry": "Au", "relative_intensity": 14, "raman_active": false, "kinetic_energy": "O 69%, Al 29%"}, {"frequency_cm-1": 380, "symmetry": "Ag", "relative_intensity": null, "raman_active": true, "kinetic_energy": "O 64%, Al 34%"}, {"frequency_cm-1": 381, "symmetry": "Au", "relative_intensity": 35, "raman_active": false, "kinetic_energy": "O 62%, Al 37%"}, {"frequency_cm-1": 387, "symmetry": "Au", "relative_intensity": 13, "raman_active": false, "kinetic_energy": "O 75%, Al 24%"}, {"frequency_cm-1": 399, "symmetry": "Ag", "relative_intensity": null, "raman_active": true, "kinetic_energy": "O 73%, Al 26%"}, {"frequency_cm-1": 416, "symmetry": "Au", "relative_intensity": 7, "raman_active": false, "kinetic_energy": "O 83%, Al 17%"}, {"frequency_cm-1": 417, "symmetry": "Ag", "relative_intensity": null, "raman_active": true, "kinetic_energy": "O 65%, Al 32%"}, {"frequency_cm-1": 423, "symmetry": "Au", "relative_intensity": 15, "raman_active": false, "kinetic_energy": "O 60%, Al 38%"}, {"frequency_cm-1": 445, "symmetry": "Ag", "relative_intensity": null, "raman_active": true, "kinetic_energy": "O 80%, Al 19%"}, {"frequency_cm-1": 447, "symmetry": "Au", "relative_intensity": 32, "raman_active": false, "kinetic_energy": "O 78%, Al 21%"}, {"frequency_cm-1": 467, "symmetry": "Au", "relative_intensity": 3, "raman_active": false, "kinetic_energy": "O 63%, Al 37%"}, {"frequency_cm-1": 470, "symmetry": "Ag", "relative_intensity": null, "raman_active": true, "kinetic_energy": "O 80%, Al 20%"}, {"frequency_cm-1": 495, "symmetry": "Ag", "relative_intensity": null, "raman_active": true, "kinetic_energy": "O 75%, Al 24%"}, {"frequency_cm-1": 534, "symmetry": "Ag", "relative_intensity": null, "raman_active": true, "kinetic_energy": "O 78%, Al 21%"}, {"frequency_cm-1": 547, "symmetry": "Au", "relative_intensity": 2, "raman_active": false, "kinetic_energy": "O 74%, Al 26%"}, {"frequency_cm-1": 553, "symmetry": "Ag", "relative_intensity": null, "raman_active": true, "kinetic_energy": "O 70%, Al 30%"}, {"frequency_cm-1": 558, "symmetry": "Au", "relative_intensity": 23, "raman_active": false, "kinetic_energy": "O 64%, Al 36%"}, {"frequency_cm-1": 584, "symmetry": "Au", "relative_intensity": 41, "raman_active": false, "kinetic_energy": "O 67%, Al 33%"}, {"frequency_cm-1": 603, "symmetry": "Au", "relative_intensity": 18, "raman_active": false, "kinetic_energy": "O 68%, Al 32%", "motion": "stretches Al–O"}, {"frequency_cm-1": 606, "symmetry": "Ag", "relative_intensity": null, "raman_active": true, "kinetic_energy": "O 64%, Al 36%", "motion": "stretches Al–O"}, {"frequency_cm-1": 630, "symmetry": "Au", "relative_intensity": 29, "raman_active": false, "kinetic_energy": "Al 57%, O 43%", "motion": "stretches Al–O"}, {"frequency_cm-1": 635, "symmetry": "Ag", "relative_intensity": null, "raman_active": true, "kinetic_energy": "Al 54%, O 46%", "motion": "stretches Al–O"}, {"frequency_cm-1": 636, "symmetry": "Au", "relative_intensity": 40, "raman_active": false, "kinetic_energy": "Al 57%, O 42%", "motion": "stretches Al–O"}, {"frequency_cm-1": 645, "symmetry": "Ag", "relative_intensity": null, "raman_active": true, "kinetic_energy": "Al 58%, O 42%", "motion": "stretches Al–O"}, {"frequency_cm-1": 672, "symmetry": "Ag", "relative_intensity": null, "raman_active": true, "kinetic_energy": "O 65%, Al 35%", "motion": "stretches Al–O"}, {"frequency_cm-1": 690, "symmetry": "Ag", "relative_intensity": null, "raman_active": true, "kinetic_energy": "Al 63%, O 37%", "motion": "stretches Al–O"}, {"frequency_cm-1": 695, "symmetry": "Au", "relative_intensity": 39, "raman_active": false, "kinetic_energy": "O 51%, Al 49%", "motion": "stretches Al–O"}, {"frequency_cm-1": 702, "symmetry": "Ag", "relative_intensity": null, "raman_active": true, "kinetic_energy": "O 68%, Al 32%", "motion": "stretches Al–O"}, {"frequency_cm-1": 705, "symmetry": "Au", "relative_intensity": 27, "raman_active": false, "kinetic_energy": "O 62%, Al 38%", "motion": "stretches Al–O"}, {"frequency_cm-1": 760, "symmetry": "Ag", "relative_intensity": null, "raman_active": true, "kinetic_energy": "O 64%, Al 36%", "motion": "stretches Al–O"}, {"frequency_cm-1": 764, "symmetry": "Au", "relative_intensity": 33, "raman_active": false, "kinetic_energy": "O 64%, Al 36%", "motion": "stretches Al–O"}, {"frequency_cm-1": 771, "symmetry": "Ag", "relative_intensity": null, "raman_active": true, "kinetic_energy": "O 67%, Al 33%", "motion": "stretches Al–O"}, {"frequency_cm-1": 772, "symmetry": "Au", "relative_intensity": 100, "raman_active": false, "kinetic_energy": "O 68%, Al 32%", "motion": "stretches Al–O"}, {"frequency_cm-1": 775, "symmetry": "Ag", "relative_intensity": null, "raman_active": true, "kinetic_energy": "O 66%, Al 34%", "motion": "stretches Al–O"}, {"frequency_cm-1": 783, "symmetry": "Ag", "relative_intensity": null, "raman_active": true, "kinetic_energy": "O 65%, Al 35%", "motion": "stretches Al–O"}, {"frequency_cm-1": 788, "symmetry": "Au", "relative_intensity": 64, "raman_active": false, "kinetic_energy": "O 57%, Al 43%", "motion": "stretches Al–O"}, {"frequency_cm-1": 795, "symmetry": "Au", "relative_intensity": 55, "raman_active": false, "kinetic_energy": "O 70%, Al 30%", "motion": "stretches Al–O"}, {"frequency_cm-1": 799, "symmetry": "Ag", "relative_intensity": null, "raman_active": true, "kinetic_energy": "O 71%, Al 29%", "motion": "stretches Al–O"}, {"frequency_cm-1": 817, "symmetry": "Au", "relative_intensity": 91, "raman_active": false, "kinetic_energy": "O 76%, Al 24%", "motion": "stretches Al–O"}, {"frequency_cm-1": 827, "symmetry": "Au", "relative_intensity": 23, "raman_active": false, "kinetic_energy": "O 74%, Al 26%", "motion": "stretches Al–O"}, {"frequency_cm-1": 834, "symmetry": "Ag", "relative_intensity": null, "raman_active": true, "kinetic_energy": "O 70%, Al 30%", "motion": "stretches Al–O"}, {"frequency_cm-1": 858, "symmetry": "Au", "relative_intensity": 19, "raman_active": false, "kinetic_energy": "O 78%, Al 22%", "motion": "stretches Al–O"}, {"frequency_cm-1": 861, "symmetry": "Ag", "relative_intensity": null, "raman_active": true, "kinetic_energy": "O 78%, Al 22%", "motion": "stretches Al–O"}, {"frequency_cm-1": 864, "symmetry": "Ag", "relative_intensity": null, "raman_active": true, "kinetic_energy": "O 77%, Al 22%", "motion": "stretches Al–O"}, {"frequency_cm-1": 882, "symmetry": "Au", "relative_intensity": 7, "raman_active": false, "kinetic_energy": "O 72%, Al 28%", "motion": "stretches Al–O"}]}, "ground_state": {"method": "r²SCAN", "program": "dft", "energy_above_hull_meV_per_atom": 0, "magnetic_order": "none"}, "notes_on_the_results": {"notes": ["The second strongest line, at 817 cm⁻¹, is 91% as strong as the strongest, so a small error could make them change places.", "The Born charges, as means over directions and each element's atoms, are 2.39 for Sr, 2.45 for Al and −1.89 for O. A line's dipole needn't follow from the mean Born charges, since their principal values run from −2.36 to −1.33 for O."]}, "run_times": {"this_property": ["r²SCAN DFPT Γ-point phonons, permittivity and Born charges with their ground state (32 atoms, 24 k-points, further k-points of its own for the field's response): 90 s on 16 vCPUs (AMD EPYC)."]}}